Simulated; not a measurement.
{"formula": "Sr3In2O5F2", "space_group": "I4/mmm", "property": "dielectric response", "method": {"name": "r²SCAN perturbation theory, at 0 K", "program": "dft", "known_error": "In our tests against measurements, in r²SCAN, electronic permittivities of main-group and closed-shell compounds were typically 4% too high (65 crystals)."}, "notes": ["The indices and the reflectance, at normal incidence, hold well below the gap and above the vibrations, and the polarisability is by Clausius and Mossotti's relation. A single permittivity is a mean over directions, and the single index and the reflectance follow from the mean electronic permittivity. The principal indices are listed lowest first, and the birefringence is their spread.", "Tensors have x along a and y in the plane of a and b, and a Born tensor is that of the atom at its site's listed position, with a row for each direction of the field. An element's sites are numbered in the structure's order.", "The listed frequencies are harmonic, at Γ and transverse, with each degenerate set given once, and a negative one is imaginary. Stability away from Γ wasn't calculated.", "The remaining notes are on the crystal's structure and ground state.", "The gap of an oxide of Zn, Cd, In or tetravalent Sn in r²SCAN is often half the real one."], "caution": "Some of these results are doubtful; see the notes after them.", "structure": {"cell": {"a": 4.146, "c": 21.569}, "sites": [["Sr", "2a", 0, 0, 0], ["Sr", "4e", 0, 0, 0.1762], ["In", "4e", 0, 0, 0.4036], ["O", "2b", 0, 0, 0.5], ["O", "8g", 0, 0.5, 0.1089], ["F", "4e", 0, 0, 0.2893]], "relaxed_in": "r²SCAN", "starting_structure": "a guess, made by putting other elements into a known structure and scaling its cell"}, "values": {"static_permittivity": null, "electronic_permittivity": 3.3, "ionic_permittivity": null, "refractive_index": 1.82, "principal_refractive_indices": [1.757, 1.845, 1.845], "birefringence": 0.088, "reflectance_below_the_gap": 0.084, "electronic_polarisability_Å3_per_formula_unit": 19.2, "static_permittivity_tensor": null, "electronic_permittivity_tensor": [[3.4, 0, 0], [0, 3.4, 0], [0, 0, 3.09]], "born_charges_e": [{"site": "Sr1", "mean": 2.43, "tensor": [[2.58, 0, 0], [0, 2.58, 0], [0, 0, 2.14]]}, {"site": "Sr2", "mean": 2.45, "tensor": [[2.32, 0, 0], [0, 2.32, 0], [0, 0, 2.7]]}, {"site": "In", "mean": 3.05, "tensor": [[3.31, 0, 0], [0, 3.31, 0], [0, 0, 2.52]]}, {"site": "O1", "mean": -2.04, "tensor": [[-1.86, 0, 0], [0, -1.86, 0], [0, 0, -2.4]]}, {"site": "O2", "mean": -2.14, "tensor": [[-2.78, 0, 0], [0, -2.1, 0], [0, 0, -1.52]]}, {"site": "F", "mean": -1.42, "tensor": [[-1.1, 0, 0], [0, -1.1, 0], [0, 0, -2.05]]}], "infrared_active_frequencies_cm-1": [-80, 31, 84, 115, 141, 164, 266, 269, 364, 643, 710], "permittivity_that_each_adds": null, "other_optical_frequencies_cm-1": [38, 102, 153, 170, 177, 187, 200, 270, 301, 401, 644], "highest_polar_longitudinal_frequency_cm-1": 732}, "ground_state": {"method": "r²SCAN", "program": "dft", "energy_above_hull_meV_per_atom": 108, "magnetic_order": "none"}, "notes_on_the_results": {"notes": ["The static permittivity is too unsure to count as a result. A vibration at Γ is imaginary, at 80i cm⁻¹, so in r²SCAN the crystal would distort, unless zero-point motion or heat holds it. The ions' response holds only at a minimum. Moving the atoms along the vibration at 80i cm⁻¹ would lower the space group to Imm2 or Fmm2, or further, depending on how its components are combined. From the electrons and the real vibrations alone, the static permittivity would be 60.1 in the plane of a and b and 18.6 along c, with a mean of 46.3. That leaves out a polar vibration that came out imaginary or at zero, so a real crystal's value may be far higher for a field along that vibration's dipole.", "The lowest optical vibration's kinetic energy is 63% Sr and 35% O, and the highest one's 95% O.", "By site, the lowest vibration's kinetic energy is 61% Sr1 and 33% O1.", "The structure's symmetry forbids piezoelectricity."]}, "run_times": {"this_property": ["r²SCAN DFPT Γ-point phonons, permittivity and Born charges with their ground state (12 atoms, 64 k-points, further k-points of its own for the field's response): 41 s on 16 vCPUs (Intel Xeon)."]}}